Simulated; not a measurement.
{"material": "P-1 Mg₂V₂O₇(001) on C2/m Lu₂Si₂O₇(110)", "family": "junctions of semiconductors and insulators", "design": {"substrate": "Lu2Si2O7", "film": "Mg2V2O7", "fit": 1}, "method": "One abrupt interface between two stoichiometric slabs in vacuum, at 0 K, with the film strained to the substrate. Indices are on the axes of each space group's standard setting. Each crystal was relaxed beforehand in r²SCAN+rVV10 in VASP. The learned potential PET-MAD ranked its faces and endings, and with D3 chose the arrangement, and but for magnetic metals and some other magnets set the film's thinning and inner displacements and each slab's far face, which DFT holds as they are. r²SCAN+rVV10 in our DFT code (PAW, 480 eV, dipole correction) relaxed up to 6 Å on each side of the interface, and the same atoms of each slab alone, for up to three pairs of endings. The values are those of the pair with the highest work of separation less the cost of its two cuts, which is the potential's less what the bare slabs gain in DFT. Band edges are those of the unstrained bulk crystals in HSE06, plus any spin–orbit shift from r²SCAN in VASP, lined up by the atoms' potentials in each slab's middle, and followed to the interface along any field there.", "check_against_measurements": {"summary": "The valence offsets were compared with published measurements on 103 pairs, whatever face was measured, and the conduction offsets on 40, many of them derived from measured gaps. They were 0.91 and 0.93 eV off (root mean square). Half of the valence offsets were within 0.38 eV, but 19 missed by over 1 eV, and the worst by 3.9 eV. Sorted afterwards, those with a face that is said to be made neutral by a partly filled plane, or with a warning of a field, did no better than predicting no change, and those with a gap of over 6 eV were about 1.2 eV off. The work and the dipole are unchecked. About a fifth of the library was added after this comparison: most of its magnets, ordered alloys and semimetals, every crystal of over 24 atoms, and those with Pr, Nd or a noble gas.", "properties": {"valence offset": {"bar": "missed, with a mean error in a change of 0.92 eV, against a bar of 0.35 and 1.76 for predicting no change", "least_change_taken_as_resolved": "0.95 eV"}, "conduction offset": {"bar": "missed, with a mean error in a change of 0.70 eV, against a bar of 0.35 and 1.42 for predicting no change", "least_change_taken_as_resolved": "0.95 eV"}}}, "known_limit": "Where our DFT code holds a lanthanide's 4f shell in the core, it uses pslibrary's PAW files with an added f projector. That projector was set by agreement with VASP, so a repeat in VASP isn't wholly independent.", "warnings": ["The 4f electrons of Lu are held in the core, as for a trivalent atom, by pslibrary's PAW files with an added f projector that was set by agreement with VASP.", "Nothing tests how far the two crystals would react in time, or whether this interface could be grown. Other faces, endings or oxygen contents can give very different values."], "substrate": {"formula": "Lu2Si2O7", "space_group": "C2/m", "lattice_lengths_A": [6.701, 8.735, 4.699], "face": "(110)", "cells_in_the_ending": 1, "outer_planes_before_relaxing": "O₂, Lu at 0.4 Å, Si at 0.9 Å, O at 1.6 Å", "on_the_relaxed_bare_face": "each element's outermost atom lies at a depth of 0.0 Å for O, 0.6 Å for Lu and 0.9 Å for Si", "hse06_gap_eV": 6.72, "r2scan_rvv10_gap_without_spin_orbit_coupling_eV": 5.47, "spin_orbit_coupling_included": true, "bare_ionisation_energy_eV": 8.27, "bare_electron_affinity_eV": 1.54}, "film": {"formula": "Mg2V2O7", "space_group": "P-1", "lattice_lengths_A": [4.923, 5.367, 10.513], "face": "(001)", "cells_in_the_ending": 1, "outer_planes_before_relaxing": "O₂, Mg at 0.4 Å, V at 0.9 Å, O₂ at 1.8 Å", "on_the_relaxed_bare_face": "each element's outermost atom lies at a depth of 0.0 Å for O, 0.6 Å for Mg and 1.0 Å for V", "note": "The lattice lengths are the unstrained crystal's, and the bare levels the strained film's.", "hse06_gap_eV": 4.22, "r2scan_rvv10_gap_without_spin_orbit_coupling_eV": 3.02, "spin_orbit_coupling_included": false, "bare_ionisation_energy_eV": 8.15, "bare_electron_affinity_eV": 3.92}, "fit": "1 cell of Mg₂V₂O₇(001) on 1 of Lu₂Si₂O₇(110), with [100] along [001], in 25.7 Å² and 88 atoms; the film is strained by +2.9% and −4.6% in the plane and +1.5% along its normal", "values": {"valence_offset_eV": 0.24, "conduction_offset_eV": -2.26, "work_of_separation_J_per_m2": 2.26, "shortest_distance_across_A": 2.08, "interface_dipole_eV": 0.12, "alignment": "straddling (type I), with the lower conduction edge in Mg₂V₂O₇ and the higher valence edge in Mg₂V₂O₇"}, "standard_errors": {}, "definitions": {"valence_offset_eV": "The film's valence edge less the substrate's.", "conduction_offset_eV": "The film's conduction edge less the substrate's.", "work_of_separation_J_per_m2": "The energy to part the interface into two relaxed slabs, with the film still strained.", "shortest_distance_across_A": "The shortest distance between an atom of the substrate and one of the film.", "interface_dipole_eV": "How far joining raises the film's levels against the substrate's, from where a common vacuum level puts them."}, "search": ["the learned potential PET-MAD, with D3's dispersion, relaxed 32 placings, and has a work of separation of 2.15 J/m² for this one", "Lu₂Si₂O₇ ends, before relaxing and in one cell of its face, in O₂, Lu at 0.4 Å, Si at 0.9 Å, O at 1.6 Å", "Mg₂V₂O₇ ends, before relaxing and in one cell of its face, in O₂, Mg at 0.4 Å, V at 0.9 Å, O₂ at 1.8 Å"], "other_endings": [], "bonding": "shortest distance across 2.08 Å (Mg–O, the film's atom first); contacts within 1.17 times their covalent radii and 0.7 Å of both atoms' shortest: Mg–O 7.8 per nm² at 2.08–2.11 Å, O–Lu 7.8 per nm² at 2.19–2.25 Å, V–O 3.9 per nm² at 2.39 Å", "structure": {"cell_A": [[4.699, 0.0, 0.0], [-0.704, 5.46, 0.0], [0.0, 0.0, 53.76]], "symbols": "O O Lu Si O O O Si Lu O O O O Lu Si O O O Si Lu O O O O Lu Si O O O Si Lu O O O O Lu Si O O O Si Lu O O O O Mg V O O O V Mg O O O O Mg V O O O V Mg O O O O Mg V O O O V Mg O O O O Mg V O O O V Mg O O", "substrate_atoms": 44, "positions_from_the_learned_potential_A": [[2.76, 0.37, 6.85], [4.31, 2.68, 6.6], [1.1, 4.0, 7.26], [3.46, 1.65, 7.51], [2.35, 2.63, 8.27], [4.42, 1.12, 8.76], [0.41, 4.35, 9.2], [0.24, 0.08, 9.9], [1.86, 2.99, 10.36], [2.99, 4.87, 10.69], [1.15, 1.0, 10.89], [3.28, 2.26, 11.97], [0.72, 3.92, 11.99], [2.59, 0.26, 12.41], [4.21, 3.27, 12.86], [3.28, 4.41, 13.58], [0.24, 2.4, 14.02], [1.89, 0.4, 14.46], [0.96, 1.53, 15.18], [2.59, 4.55, 15.63], [4.46, 0.88, 16.05], [1.89, 2.54, 16.07], [3.99, 3.79, 17.22], [1.42, 5.45, 17.23], [3.29, 1.78, 17.65], [0.21, 4.8, 18.1], [-0.01, 0.48, 18.82], [0.94, 3.93, 19.26], [2.6, 1.93, 19.7], [1.67, 3.06, 20.42], [4.0, 0.62, 20.87], [0.46, 2.41, 21.29], [2.6, 4.07, 21.31], [0.0, 5.33, 22.47], [2.84, 1.5, 22.51], [4.0, 3.32, 22.94], [1.63, 0.86, 23.38], [0.73, 2.02, 24.09], [1.61, 5.4, 24.53], [3.3, 3.45, 25.0], [2.41, 4.62, 25.72], [0.03, 2.2, 26.16], [1.27, 3.97, 26.67], [4.1, 0.18, 26.48], [1.88, 2.91, 47.16], [3.49, 5.23, 46.88], [0.52, 1.48, 46.6], [2.92, 3.79, 46.19], [4.17, 2.79, 45.6], [1.64, 0.83, 45.21], [2.26, 4.04, 44.52], [2.08, 0.0, 43.87], [3.7, 3.02, 43.36], [0.01, 4.85, 43.08], [2.98, 1.11, 42.93], [0.4, 2.21, 42.05], [2.61, 3.96, 41.82], [4.33, 0.33, 41.59], [1.29, 3.23, 41.03], [0.29, 4.57, 40.35], [1.78, 2.33, 39.74], [4.02, 0.77, 39.54], [-0.35, 5.11, 38.78], [2.91, 1.84, 38.21], [3.58, 3.78, 38.06], [1.74, 0.13, 37.85], [4.13, 0.78, 36.91], [1.59, 2.58, 36.7], [2.25, 4.52, 36.55], [0.81, 1.26, 35.99], [1.85, 0.13, 35.22], [3.38, 4.03, 35.02], [0.17, 1.79, 34.41], [3.87, 3.14, 33.74], [1.54, 0.58, 33.18], [2.55, 2.41, 32.95], [0.07, 4.17, 32.72], [2.23, 5.22, 31.85], [0.43, 1.53, 31.67], [1.46, 3.34, 31.46], [3.82, 0.82, 30.86], [2.77, 2.14, 30.22], [4.34, 0.0, 29.55], [1.17, 3.85, 29.34], [2.2, 2.71, 28.64], [0.01, 4.95, 27.98], [1.45, 1.44, 27.77], [3.62, 3.18, 27.81]], "relaxed_positions_A": [[2.76, 0.37, 6.85], [4.31, 2.68, 6.6], [1.1, 4.0, 7.26], [3.46, 1.65, 7.51], [2.35, 2.63, 8.27], [4.42, 1.12, 8.76], [0.41, 4.35, 9.2], [0.24, 0.08, 9.9], [1.86, 2.99, 10.36], [2.99, 4.87, 10.69], [1.15, 1.0, 10.89], [3.28, 2.26, 11.97], [0.72, 3.92, 11.99], [2.59, 0.26, 12.41], [4.21, 3.27, 12.86], [3.28, 4.41, 13.58], [0.24, 2.4, 14.02], [1.89, 0.4, 14.46], [0.96, 1.53, 15.18], [2.59, 4.55, 15.63], [4.46, 0.88, 16.05], [1.89, 2.54, 16.07], [3.99, 3.79, 17.22], [1.42, 5.45, 17.23], [3.29, 1.78, 17.65], [0.21, 4.8, 18.1], [-0.01, 0.48, 18.82], [0.94, 3.93, 19.26], [2.6, 1.93, 19.7], [1.67, 3.06, 20.42], [4.0, 0.62, 20.87], [0.46, 2.41, 21.29], [2.6, 4.07, 21.31], [-0.02, 5.33, 22.45], [2.85, 1.5, 22.5], [4.0, 3.31, 22.89], [1.62, 0.86, 23.35], [0.72, 2.03, 24.06], [1.57, 5.39, 24.51], [3.33, 3.47, 24.95], [2.43, 4.63, 25.67], [0.04, 2.22, 26.1], [1.31, 3.95, 26.64], [4.1, 0.22, 26.42], [1.86, 2.96, 47.06], [3.46, 5.27, 46.78], [0.5, 1.53, 46.5], [2.9, 3.84, 46.09], [4.15, 2.83, 45.5], [1.62, 0.87, 45.11], [2.23, 4.09, 44.42], [2.06, 0.05, 43.77], [3.68, 3.07, 43.26], [-0.02, 4.89, 42.98], [2.96, 1.15, 42.83], [0.38, 2.26, 41.95], [2.59, 4.01, 41.72], [4.3, 0.37, 41.49], [1.27, 3.27, 40.93], [0.27, 4.61, 40.25], [1.76, 2.38, 39.65], [3.99, 0.82, 39.45], [-0.37, 5.15, 38.68], [2.89, 1.89, 38.11], [3.55, 3.83, 37.97], [1.72, 0.17, 37.75], [4.1, 0.82, 36.82], [1.57, 2.62, 36.6], [2.23, 4.56, 36.46], [0.79, 1.3, 35.89], [1.83, 0.18, 35.12], [3.36, 4.07, 34.92], [0.15, 1.84, 34.32], [3.85, 3.18, 33.64], [1.52, 0.62, 33.08], [2.53, 2.45, 32.85], [0.05, 4.21, 32.63], [2.2, 5.26, 31.78], [0.4, 1.58, 31.59], [1.44, 3.38, 31.35], [3.8, 0.85, 30.78], [2.74, 2.16, 30.11], [4.34, 0.02, 29.48], [1.17, 3.9, 29.27], [2.19, 2.76, 28.53], [0.02, 4.97, 27.91], [1.43, 1.46, 27.7], [3.64, 3.19, 27.73]], "largest_force_eV_per_A": 0.07}, "run_times": ["structure search with the learned potential PET-MAD and D3 (88 atoms): 228 s on 16 vCPUs (AMD EPYC).", "r²SCAN+rVV10 potentials and edges of a bulk crystal in our DFT code (11 atoms): 4 s on 16 vCPUs (AMD EPYC).", "HSE06 band edges of a bulk crystal in our DFT code (11 atoms): 17 s on 16 vCPUs (AMD EPYC).", "r²SCAN+rVV10 potentials and edges of a bulk crystal in our DFT code (22 atoms): 8 s on 16 vCPUs (AMD EPYC).", "HSE06 band edges of a bulk crystal in our DFT code (22 atoms): 21 s on 16 vCPUs (Intel Xeon).", "r²SCAN+rVV10 relaxation of a slab in our DFT code, 2 runs (44 to 88 atoms): 183 to 1,445 s each on 16 vCPUs (Intel Xeon).", "r²SCAN+rVV10 single point of a slab in our DFT code, 2 runs (44 to 88 atoms): 74 to 675 s each on 16 vCPUs (Intel Xeon).", "r²SCAN+rVV10 relaxation of a slab in our DFT code (44 atoms): 58 s on 16 vCPUs (Intel Xeon).", "r²SCAN+rVV10 single point of a slab in our DFT code (44 atoms): 79 s on 16 vCPUs (Intel Xeon)."]}